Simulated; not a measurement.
{"subject": "Segregation of H to the (11-23)[1-100] symmetric tilt boundary of Ru (hcp)", "series": ["Guests at the (11-23)[1-100] symmetric tilt boundary of Ru (hcp), in which the guest changes", "H at the grain boundaries of Ru (hcp), in which the boundary changes", "H at the (11-23)[1-100] symmetric tilt boundary of hcp metals, in which the host changes"], "method": "Plane-wave PAW r²SCAN, at a cutoff of 510 eV, with no spin–orbit coupling, zero-point energy or entropy. The periodic cell has 156 sites and one guest for every 0.83 nm² of the boundary, 9.2 Å from its images. Its size is fixed, and its second boundary, whose atoms are held, is 13.0 Å away. The learned potential PET-MAD proposed forms at the boundary from 64 starts. r²SCAN relaxed 7 of those forms, mostly the likeliest to be lowest. The perfect crystal, in a cell of 96 sites, was searched likewise. The starts had the guest both on sites and in holes, and an atom that it replaces goes to the perfect crystal. A guest beside a vacancy wasn't tried, and a large one may lie lower there. Relaxations ran to 0.015 eV/Å, looser than the program's default, on 4 k-points with a Gaussian smearing of 0.25 eV. Each energy is a single point on 25 k-points, at a smearing of 0.15 eV, with a search for lower electronic states, extrapolated to no smearing. In those the program solves a few k-points and interpolates to the rest, which isn't its default, and the search's trials take a coarser mesh. The other cells' meshes are about as dense. The other methods are such single points on r²SCAN's lowest structures, scaled to their own volume of Ru: PBEsol (480 eV, lengths × 0.9954) and RPBE (480 eV, lengths × 1.0116). Neighbours are an element's atoms up to 1.25 times as far as its nearest. A segregation energy is a form's energy less that of the guest's lowest form in the perfect crystal, so a negative one means that the boundary binds it. Whether the guest would dissolve or precipitate isn't tested.", "known_errors": "In our tests on 14 cases in metals, twice the area moved the lowest segregation energy by 0.04 eV on average (6% of the mean size, and at most 0.20 eV), and the change in the work of separation by 0.05 eV on average (5% of the mean size, and at most 0.39 eV). Harder searches on other potentials found a form over 0.05 eV lower, in the bulk or at the boundary, in none of 40 random cases, and on the faces in 1 of 40.", "lab_check": "This sort missed its lab check, of segregation energies in metals. Differences between guests' enthalpies in one metal were off by 0.43 eV, or 139% of their measured size. The median of three of our higher-energy boundaries stood for a polycrystal. Ours is the lowest site's energy at 0 K, while a measurement is made hot, and averages over many sites.", "clean_boundary": {"method": "r²SCAN", "crystal": "hcp", "disorientation_deg": 87.18, "energy_J_m2": 1.886, "excess_volume_A": 0.29, "work_of_separation_J_m2": 5.13, "roomiest_hole_radius_A": 2.09, "roomiest_hole_radius_in_the_bulk_A": 1.89, "repeat_in_coincidence_cells": 1, "found_by": "A search of 1,621 trials on interatomic potentials, ranked by the learned PET-MAD, varied the grains' slide, the boundary's number of atoms and its repeat, at the crystal's composition. r²SCAN relaxed the lowest candidates, and this is the lowest of those that ended soundly, or the simplest that ties with it."}, "in_the_perfect_crystal": [{"form": "interstitial", "r²SCAN": {"nearest_site_of_the_clean_cell_A": 1.89, "guest_to_neighbours_A": {"Ru": [1.93, 1.93, 1.93, 1.93, 1.93, 1.93]}, "guest_Voronoi_volume_A3": 7.2, "largest_move_of_the_host_A": 0.04, "guest_Bader_charge_e": -0.23}}, {"form": "interstitial", "r²SCAN": {"nearest_site_of_the_clean_cell_A": 1.63, "guest_to_neighbours_A": {"Ru": [1.73, 1.73, 1.74, 1.74]}, "guest_Voronoi_volume_A3": 8.0, "largest_move_of_the_host_A": 0.1, "guest_Bader_charge_e": -0.28, "above_the_lowest_eV": 0.48}}], "at_the_boundary": [{"form": "interstitial, on the plane", "such_places_per_nm2": 3.63, "r²SCAN": {"nearest_site_of_the_clean_cell_A": 1.81, "guest_to_neighbours_A": {"Ru": [1.83, 2.02, 2.07, 2.13, 2.16]}, "guest_Voronoi_volume_A3": 9.3, "largest_move_of_the_host_A": 0.07, "guest_Bader_charge_e": -0.18, "segregation_energy_eV": -0.21}}, {"form": "interstitial, 0.1 Å from the plane", "such_places_per_nm2": 7.26, "r²SCAN": {"nearest_site_of_the_clean_cell_A": 1.74, "guest_to_neighbours_A": {"Ru": [1.81, 1.9, 1.92, 2.13]}, "guest_Voronoi_volume_A3": 9.1, "largest_move_of_the_host_A": 0.07, "guest_Bader_charge_e": -0.19, "segregation_energy_eV": -0.2}}, {"form": "interstitial, 0.7 Å from the plane", "such_places_per_nm2": 7.26, "r²SCAN": {"nearest_site_of_the_clean_cell_A": 1.83, "guest_to_neighbours_A": {"Ru": [1.87, 1.93, 1.98, 2.0, 2.17]}, "guest_Voronoi_volume_A3": 8.9, "largest_move_of_the_host_A": 0.07, "guest_Bader_charge_e": -0.19, "segregation_energy_eV": -0.16}}, {"form": "interstitial, 0.2 Å from the plane", "such_places_per_nm2": 7.26, "r²SCAN": {"nearest_site_of_the_clean_cell_A": 1.8, "guest_to_neighbours_A": {"Ru": [1.85, 1.92, 2.04, 2.09, 2.14]}, "guest_Voronoi_volume_A3": 9.2, "largest_move_of_the_host_A": 0.07, "guest_Bader_charge_e": -0.21, "segregation_energy_eV": -0.16}}, {"form": "interstitial, 1.6 Å from the plane", "such_places_per_nm2": 7.26, "r²SCAN": {"nearest_site_of_the_clean_cell_A": 1.76, "guest_to_neighbours_A": {"Ru": [1.85, 1.9, 1.93, 1.96, 1.98, 2.13]}, "guest_Voronoi_volume_A3": 7.5, "largest_move_of_the_host_A": 0.1, "guest_Bader_charge_e": -0.23, "segregation_energy_eV": -0.09}}, {"form": "in place of Ru, 0.7 Å from the plane", "such_places_per_nm2": 7.26, "r²SCAN": {"site_without_the_guest": {"neighbours": "10 Ru at a mean 2.67 Å", "Voronoi_volume_A3": 14.6}, "guest_off_that_site_A": 1.2, "guest_to_neighbours_A": {"Ru": [1.85, 1.86, 1.9]}, "guest_Voronoi_volume_A3": 13.3, "largest_move_of_the_host_A": 0.2, "guest_Bader_charge_e": -0.23, "segregation_energy_eV": 1.03}}], "lowest_form": {"segregation_energy_eV": {"r²SCAN": -0.21, "PBEsol": -0.25, "RPBE": -0.19}, "agreement": "The methods agree on the sign. In r²SCAN, PBEsol and RPBE the boundary binds the guest. They span 0.06 eV, or 24% of the largest."}, "cohesion": {"method": "The cell is parted at the weakest cut that was found for the clean boundary (others may be as weak) by 13 Å of vacuum, with a dipole correction, and relaxed. The change in the work of separation is the guest's energy on the faces less that in its lowest form at the boundary (Rice and Wang's measure), so a positive one strengthens it and a negative one embrittles it. This is ideal brittle parting, with no plasticity, and it matters only as far as the guest gathers there. r²SCAN relaxed 6 of the potential's forms on the faces.", "lab_check": "This sort passed its lab check, of the sign of a guest's effect on cohesion in metals. Most of those measurements are loose, and the size of the change is unchecked.", "doubts": ["Some of these results are doubtful; see the notes after them."], "with_the_guest_in_its_lowest_form_on_or_just_under_either_face": {"form": "in the outermost plane of a face, with one Ru site left empty 2.0 Å away", "r²SCAN": {"site_without_the_guest": {"neighbours": "6 Ru at a mean 2.59 Å"}, "guest_off_that_site_A": 2.02, "guest_to_neighbours_A": {"Ru": [1.86, 1.87, 1.96]}, "largest_move_of_the_host_A": 0.08, "guest_Bader_charge_e": -0.29, "change_in_work_function_eV": 0.02, "segregation_energy_eV": -0.99}, "change_in_work_of_separation_eV_per_guest": {"r²SCAN": -0.79, "PBEsol": -0.68, "RPBE": -0.73}, "at_this_coverage": {"r²SCAN": {"J_m2": -0.15, "percent_of_the_clean_work": -3.0}}, "agreement": "The methods agree on the sign. In r²SCAN, PBEsol and RPBE it lowers the work of separation of the boundary. They span 0.11 eV, or 14% of the largest."}, "with_the_guest_left_where_that_cut_finds_it": {"form": "added, 0.6 Å beyond the outermost plane of a face", "r²SCAN": {"guest_to_neighbours_A": {"Ru": [1.77, 1.83]}, "largest_move_of_the_host_A": 0.06, "guest_Bader_charge_e": -0.29, "change_in_work_function_eV": 0.03, "segregation_energy_eV": -0.98}, "change_in_work_of_separation_eV_per_guest": {"r²SCAN": -0.78, "PBEsol": -0.64, "RPBE": -0.71}, "at_this_coverage": {"r²SCAN": {"J_m2": -0.15, "percent_of_the_clean_work": -2.9}}, "agreement": "The methods agree on the sign. In r²SCAN, PBEsol and RPBE it lowers the work of this parting, which isn't the easiest. They span 0.14 eV, or 18% of the largest."}, "notes_on_the_results": {"doubts": ["In r²SCAN, on the faces, the cell without the guest is magnetic, which may be an artefact."]}}, "structure": {"about": "The lowest form at the boundary, relaxed in r²SCAN, in Å, from the guest outwards. The boundary is normal to z.", "cell": [[7.025, -5.884, 0.0], [7.025, 5.884, 0.0], [0.0, 0.0, 26.038]], "atoms": "H 0.00 0.00 0.00; Ru -0.01 1.83 0.02; Ru -0.17 -0.06 -2.01; Ru 0.17 -0.07 2.06; Ru 1.23 -1.64 -0.58; Ru -1.24 -1.65 0.63; Ru 2.24 0.79 -1.18; Ru -2.25 0.79 1.23; Ru -2.47 0.80 -1.19; Ru 2.47 0.79 1.24; Ru -0.96 -2.62 -1.67; Ru 0.95 -2.62 1.72; Ru -0.98 2.40 -2.54; Ru 0.97 2.40 2.59; Ru -3.48 -1.61 -0.57; Ru 3.48 -1.62 0.62; Ru 2.16 -1.02 -3.06; Ru 1.39 3.28 -1.67; Ru -2.17 -1.02 3.12; Ru -1.40 3.27 1.72; Ru 1.37 1.43 -3.57; Ru -2.52 -1.02 -3.06; Ru -1.38 1.43 3.62; Ru 2.52 -1.03 3.11; Ru 1.14 4.29 0.60; Ru -1.14 4.30 -0.55; Ru -0.17 -1.96 -4.06; Ru 1.37 -3.49 -2.54; Ru 0.17 -1.96 4.11; Ru -1.37 -3.49 2.59; Ru -0.96 0.52 -4.51; Ru 0.96 0.52 4.56; Ru 3.72 -2.60 -1.66; Ru -3.72 -2.60 1.71; Ru 4.51 -0.06 -2.02; Ru -4.52 -0.06 2.07; Ru 4.69 1.78 0.03; Ru -4.70 1.78 0.02; Ru -3.31 1.43 -3.58; Ru 3.71 2.40 -2.53; Ru 3.31 1.43 3.62; Ru -3.72 2.40 2.59; Ru -0.11 -5.10 -1.19; Ru 0.11 -5.10 1.24; Ru -4.86 -0.07 -2.01; Ru 4.85 -0.07 2.06; Ru 1.38 -0.43 -5.51; Ru -0.18 4.86 -3.06; Ru -1.39 -0.43 5.56; Ru 0.18 4.85 3.11; Ru -0.97 -4.45 -3.58; Ru 0.96 -4.45 3.62; Ru -0.18 2.99 -5.01; Ru 0.18 2.98 5.06; Ru 3.72 0.52 -4.52; Ru -3.73 0.52 4.57; Ru 2.17 3.92 -4.06; Ru -2.18 3.92 4.11; Ru 2.16 -2.90 -5.01; Ru -2.16 -2.90 5.06; Ru -2.53 -2.89 -5.01; Ru 2.52 -2.90 5.06; Ru 4.51 -1.96 -4.05; Ru -4.52 -1.96 4.10; Ru -3.30 -0.43 -5.51; Ru 3.29 -0.43 5.56; Ru -0.96 -1.35 -6.49; Ru 2.17 2.05 -6.00; Ru -2.17 2.05 6.05; Ru 0.96 -1.36 6.54; Ru -2.51 2.05 -6.00; Ru 2.51 2.05 6.05; Ru -0.17 1.13 -6.98; Ru 0.17 1.12 7.03; Ru -0.17 -3.84 -6.00; Ru 0.17 -3.84 6.05; Ru -5.65 0.52 -4.52; Ru 5.64 0.51 4.57; Ru 3.72 -1.35 -6.49; Ru -3.72 -1.36 6.54; Ru 1.39 -2.28 -7.47; Ru -1.39 -2.28 7.52; Ru 1.38 4.53 -6.49; Ru -1.38 4.53 6.54; Ru 6.07 -0.43 -5.51; Ru -6.07 -0.43 5.56; Ru 2.16 0.19 -7.96; Ru -2.16 0.19 8.01; Ru -0.96 3.60 -7.47; Ru -2.52 0.19 -7.96; Ru 4.51 1.13 -6.98; Ru 0.95 3.60 7.52; Ru 2.52 0.19 8.01; Ru -4.51 1.12 7.03; Ru -3.30 -2.28 -7.47; Ru 3.30 -2.28 7.52; Ru -4.86 1.13 -6.98; Ru 4.85 1.12 7.03; Ru -0.17 -0.74 -8.92; Ru 1.38 2.66 -8.45; Ru 0.17 -0.75 8.97; Ru -1.38 2.66 8.50; Ru -0.96 -3.23 -8.46; Ru 0.96 -3.23 8.51; Ru -3.30 2.66 -8.45; Ru 3.30 2.66 8.50; Ru -0.96 1.74 -9.40; Ru 0.97 1.74 9.45; Ru -0.18 -5.69 -7.96; Ru 0.18 -5.70 8.01; Ru 4.52 -0.74 -8.92; Ru -4.52 -0.75 8.97; Ru -4.85 -0.75 -8.92; Ru 4.85 -0.75 8.97; Ru 3.72 1.74 -9.40; Ru 2.17 -1.68 -9.91; Ru -3.72 1.74 9.45; Ru -2.16 -1.69 9.96; Ru 1.38 -4.14 -9.40; Ru -2.52 -1.68 -9.92; Ru -1.38 -4.14 9.45; Ru 2.52 -1.69 9.96; Ru 1.38 0.77 -10.44; Ru -1.37 0.77 10.49; Ru -0.18 4.20 -9.92; Ru 0.18 4.20 9.96; Ru -3.31 0.77 -10.44; Ru 3.31 0.77 10.49; Ru -0.17 -2.64 -10.96; Ru 0.17 -2.65 11.01; Ru -0.95 -0.10 -11.31; Ru 0.95 -0.10 11.36; Ru 2.18 3.24 -10.96; Ru -2.17 3.24 11.01; Ru -2.51 3.24 -10.96; Ru 2.51 3.24 11.01; Ru 3.74 -0.10 -11.31; Ru -3.74 -0.10 11.36; Ru -0.11 2.38 -11.79; Ru 0.11 2.38 11.84; Ru 6.06 0.77 -10.44; Ru -6.06 0.77 10.49; Ru 2.23 -3.50 -11.79; Ru 1.21 -1.11 -12.42; Ru -2.45 -3.50 -11.79; Ru -2.23 -3.50 11.84; Ru -1.21 -1.11 12.47; Ru 2.45 -3.50 11.84; Ru -5.63 -0.10 -11.31; Ru 5.63 -0.10 11.36; Ru -3.47 -1.11 -12.42; Ru 3.48 -1.11 12.47; Ru -2.34 1.37 -13.00; Ru 2.34 1.37 -13.00; Ru -1.13 4.77 -12.42; Ru 1.13 4.77 12.47; Ru 0.00 -4.52 -13.00"}, "run_times": ["relaxations with the learned potential PET-MAD, which propose the guest's sites, 3 runs (96 to 156 atoms): 67 to 307 s each on 16 vCPUs (AMD EPYC, Intel Xeon).", "r²SCAN relaxation, 4 runs (96 to 97 atoms): 80 to 217 s each on 8 vCPUs (AMD EPYC).", "r²SCAN single point, with a search for lower electronic states, in the DFT code, 3 runs (96 to 97 atoms): 664 to 956 s each on 8 vCPUs (AMD EPYC).", "PBEsol stresses of the perfect crystal, for its lattice, in the DFT code (2 atoms): 13 s on 16 vCPUs (AMD EPYC).", "PBEsol single point, with a search for lower electronic states, in the DFT code, 2 runs (96 to 97 atoms): 562 to 578 s each on 8 vCPUs (AMD EPYC).", "RPBE stresses of the perfect crystal, for its lattice, in the DFT code (2 atoms): 13 s on 16 vCPUs (AMD EPYC).", "RPBE single point, with a search for lower electronic states, in the DFT code, 2 runs (96 to 97 atoms): 537 to 588 s each on 8 vCPUs (AMD EPYC, Intel Xeon).", "r²SCAN relaxation, 9 runs (156 to 157 atoms): 210 to 773 s each on 16 vCPUs (AMD EPYC, Intel Xeon).", "r²SCAN single point, with a search for lower electronic states, in the DFT code, 7 runs (156 to 157 atoms): 1,562 to 2,761 s each on 16 vCPUs (AMD EPYC, Intel Xeon).", "PBEsol single point, with a search for lower electronic states, in the DFT code, 5 runs (156 to 157 atoms): 30 to 56 s each on one H200.", "RPBE single point, with a search for lower electronic states, in the DFT code, 5 runs (156 to 157 atoms): 36 to 64 s each on one H200.", "r²SCAN relaxation, 8 runs (156 to 157 atoms): 46 to 80 s each on one H200.", "r²SCAN relaxation, in which at least one calculation stopped for want of memory: 2,489 s on 16 vCPUs (Intel Xeon).", "r²SCAN relaxation (155 atoms): 2,914 s on 32 vCPUs (Intel Xeon).", "r²SCAN single point, with a search for lower electronic states, in the DFT code, 3 runs (156 to 157 atoms): 255 to 270 s each on one H200."]}